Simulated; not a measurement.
{"formula": "Cs2EuAt4", "space_group": "I4/mmm", "property": "Bader charges", "method": {"name": "r²SCAN+rVV10, with Bader's analysis of the density", "program": "our DFT code", "known_error": "In our tests on over 100 crystals, our DFT code's and VASP's mean charges of an element differed by 0.01 e in the median, and by about 0.3 e at most, in perchlorates, where our DFT code's match a calculation with all the electrons."}, "notes": ["A Bader charge is not an oxidation state: in a salt it's usually smaller, and in an alloy it also counts how the atoms share the space.", "Our own script averages the atoms' charges, and gives any maximum of the density on a bond between two like atoms of a non-metal or metalloid to those atoms.", "The values leave out spin–orbit coupling.", "The remaining notes are on the crystal's structure and ground state.", "Nearly all the compounds of At from which the hull is built are copies of like elements' compounds, so a missing competing phase is likelier than usual.", "r²SCAN puts Eu's filled 4f levels too high, which narrows the gap of a compound of divalent Eu or closes it, and its volume can be 5% too small. Spin–orbit coupling, left out unless a result names it, is strong in At. In our r²SCAN tests it raised four astatides' formation energies by 0.2 eV per At atom, lowered KAtF₄'s by as much, and narrowed the astatides' gaps by up to 0.9 eV.", "The ground state's band edges weren't searched for again with spin–orbit coupling, so its gap with that may be too wide. The ground state's two gaps alone don't show whether spin–orbit coupling has inverted the bands.", "The gap in r²SCAN+rVV10 is typically 20 to 30% too narrow, by our tests.", "With spin–orbit coupling a gap in r²SCAN+rVV10 is usually too narrow, unless the bands are inverted, so it needn't be nearer the real one than the gap without.", "r²SCAN+rVV10 can choose the wrong magnetic order, or give one to a crystal that really has none."], "structure": {"cell": {"a": 6.396, "c": 19.557}, "sites": [["Cs", "4e", 0, 0, 0.3635], ["Eu", "2a", 0, 0, 0], ["At", "4c", 0, 0.5, 0], ["At", "4e", 0, 0, 0.1681]], "relaxed_in": "r²SCAN+rVV10", "starting_structure": "a guess, made by putting other elements into another crystal's structure, with its cell estimated from like compounds, by learned potentials and a fit to DFT's volumes"}, "values": {"mean_charges_e": {"Cs": 0.84, "Eu": 1.39, "At": -0.77}, "mean_basin_volumes_Å3": {"Cs": 45.1, "Eu": 21.7, "At": 64.4}}, "ground_state": {"method": "r²SCAN+rVV10", "program": "our DFT code", "energy_above_hull_meV_per_atom": 55, "magnetic_order": "antiferromagnetic"}, "notes_on_the_results": {"notes": ["The basins leave out 8% of the cell, where the density is under 0.001 electrons per bohr³."]}, "run_times": {"this_property": ["Our DFT code, r²SCAN+rVV10 single point with Bader charges (14 atoms, 64 k-points, spin-polarised): 84 s on 16 vCPUs (Intel Xeon)."]}}